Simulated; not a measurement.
{"material": "Fm-3m Ag(100) on P-31m CaSb₂O₆(10-12)", "family": "metals on semiconductors and insulators", "design": {"substrate": "CaSb2O6", "film": "Ag", "fit": 1}, "method": "One abrupt interface between two stoichiometric slabs in vacuum, at 0 K, with the film strained to the substrate. Indices are on the axes of each space group's standard setting. Each crystal was relaxed beforehand in r²SCAN+rVV10 in VASP. The learned potential PET-MAD ranked its faces and endings, and with D3 chose the arrangement, and but for magnetic metals and some other magnets set the film's thinning and inner displacements and each slab's far face, which DFT holds as they are. r²SCAN+rVV10 in our DFT code (PAW, 480 eV, dipole correction) relaxed up to 6 Å on each side of the interface, and the same atoms of each slab alone, for up to three pairs of endings. The values are those of the pair with the highest work of separation less the cost of its two cuts, which is the potential's less what the bare slabs gain in DFT. Band edges are those of the unstrained bulk crystals in HSE06, plus any spin–orbit shift from r²SCAN in VASP, lined up by the atoms' potentials in each slab's middle, and followed to the interface along any field there.", "check_against_measurements": {"summary": "The barriers were compared with published measurements on 249 pairs, whatever face was measured and with a pair's two barriers related by its measured gap, and were 0.45 eV off for electrons and 0.53 for holes (root mean square), with the largest misses on wide gaps. Their differences between two substrates under one metal beat predicting none, though for electrons only narrowly without the gaps of over 5 eV, but those between two metals on one substrate didn't: they were 0.44 eV off against 0.38, though 70% of those measured at 0.2 eV or more had the right sign. The works were compared with those of 62 pairs, mostly from liquid drops on ceramics or glass and then raised by 28% (the median by which the solid metals' calculated surface energies exceed their liquids' measured surface tensions), and were 0.76 J/m² too high on average, most of all on nitrides, SiC and diamond, and their differences were worse than predicting none (1.04 against 0.54 J/m²). The dipole is unchecked. Where two metals' barriers were calculated to differ by 0.65 eV or more, the measured difference was typically a third of that, so a ranking of metals is the calculation's, and may not hold in real contacts. The 25 electron barriers that were calculated at 0.6 eV or less, with 1.5 eV or more for holes, were 0.5 eV too low on average. About a fifth of the library was added after this comparison: most of its magnets, ordered alloys and semimetals, every crystal of over 24 atoms, and those with Pr, Nd or a noble gas. Eleven electron barriers with those metals, seven of them Cr's, were then 0.77 eV off, or 0.43 without Cr on BN, which was 2.2 eV too low. Three more were stopped unfinished.", "properties": {"electron barrier": {"bar": "missed, with an error in a change of substrate of 0.63 eV, against a bar of 0.40 and 1.31 for predicting no change", "least_change_taken_as_resolved": "0.65 eV"}, "hole barrier": {"bar": "missed, with an error in a change of substrate of 0.80 eV, against a bar of 0.40 and 1.71 for predicting no change", "least_change_taken_as_resolved": "0.8 eV"}}, "failed": {"a barrier's change between two metals on one substrate": "an error of 0.44 eV, against a bar of 0.40 and 0.38 for predicting no change", "work of separation": "an error in a change of 1.04 J/m², against a bar of 0.45 and 0.54 for predicting no change"}}, "known_limit": "Against measurements of liquid metals on crystals with a gap, this method's works of separation did worse than predicting no change. They are those of ideal, clean faces, and can be many times the measured ones, above all on diamond, SiC and nitrides.", "warnings": ["Nothing tests how far the two crystals would react in time, or whether this interface could be grown. Other faces, endings or oxygen contents can give very different values."], "caution": "Some of these results are doubtful; see the notes after them.", "substrate": {"formula": "CaSb2O6", "space_group": "P-31m", "lattice_lengths_A": [5.253, 5.253, 4.989], "face": "(10-12)", "cells_in_the_ending": 1, "outer_planes_before_relaxing": "SbO, O₂ at 0.7 Å, CaO at 1.0 Å, O at 1.4 Å (the cut goes through a plane of SbO₂, and leaves it partly filled, with SbO)", "on_the_relaxed_bare_face": "each element's outermost atom lies at a depth of 0.0 Å for O, 0.8 Å for Sb and 1.2 Å for Ca", "hse06_gap_eV": 4.8, "r2scan_rvv10_gap_without_spin_orbit_coupling_eV": 3.64, "spin_orbit_coupling_included": true, "bare_ionisation_energy_eV": 8.83, "bare_electron_affinity_eV": 4.03}, "film": {"formula": "Ag", "space_group": "Fm-3m", "lattice_lengths_A": [4.083, 4.083, 4.083], "face": "(100)", "cells_in_the_ending": 1, "outer_planes_before_relaxing": "Ag, Ag at 2.0 Å", "note": "The lattice lengths are the unstrained crystal's, and the bare levels the strained film's.", "bare_work_function_eV": 4.28}, "fit": "13 cells of Ag(100) on 2 of CaSb₂O₆(10-12), with [05-1] along [10-1-1], in 109.0 Å² and 240 atoms; the film is strained by +0.9% and −0.3% in the plane and −0.5% along its normal", "values": {"electron_barrier_eV": 1.28, "hole_barrier_eV": 3.52, "work_of_separation_J_per_m2": 0.97, "shortest_distance_across_A": 2.21, "interface_dipole_eV": -1.03}, "standard_errors": {}, "definitions": {"electron_barrier_eV": "The substrate's conduction edge less the Fermi level.", "hole_barrier_eV": "The Fermi level less the substrate's valence edge.", "work_of_separation_J_per_m2": "The energy to part the interface into two relaxed slabs, with the film still strained.", "shortest_distance_across_A": "The shortest distance between an atom of the substrate and one of the film.", "interface_dipole_eV": "How far joining raises the film's levels against the substrate's, from where a common vacuum level puts them."}, "search": ["the learned potential PET-MAD, with D3's dispersion, relaxed 32 placings, and has a work of separation of 1.07 J/m² for this one", "CaSb₂O₆ ends, before relaxing and in one cell of its face, in SbO, O₂ at 0.7 Å, CaO at 1.0 Å, O at 1.4 Å (the cut goes through a plane of SbO₂, and leaves it partly filled, with SbO)"], "other_endings": [], "bonding": "shortest distance across 2.21 Å (Ag–O, the film's atom first); contacts within 1.17 times their covalent radii and 0.7 Å of both atoms' shortest: Ag–O 6.4 per nm² at 2.21–2.45 Å, Ag–Sb 2.8 per nm² at 2.61–2.97 Å, Ag–Ca 1.8 per nm² at 3.54 Å", "structure": {"cell_A": [[0.0, 10.377, 0.0], [-10.506, 0.0, 0.0], [0.0, 0.0, 44.8]], "symbols": "O Sb O O Ca O O Sb O O Sb O O Ca O O Sb O O Sb O O Ca O O Sb O O Sb O O Ca O O Sb O O Sb O O Ca O O Sb O O Sb O O Ca O O Sb O O Sb O O Ca O O Sb O O Sb O O Ca O O Sb O O Sb O O Ca O O Sb O O Sb O O Ca O O Sb O O Sb O O Ca O O Sb O O Sb O O Ca O O Sb O O Sb O O Ca O O Sb O O Sb O O Ca O O Sb O O Sb O O Ca O O Sb O O Sb O O Ca O O Sb O O Sb O O Ca O O Sb O O Sb O O Ca O O Sb O Ag Ag Ag Ag Ag Ag Ag Ag Ag Ag Ag Ag Ag Ag Ag Ag Ag Ag Ag Ag Ag Ag Ag Ag Ag Ag Ag Ag Ag Ag Ag Ag Ag Ag Ag Ag Ag Ag Ag Ag Ag Ag Ag Ag Ag Ag Ag Ag Ag Ag Ag Ag Ag Ag Ag Ag Ag Ag Ag Ag Ag Ag Ag Ag Ag Ag Ag Ag Ag Ag Ag Ag Ag Ag Ag Ag Ag Ag", "substrate_atoms": 162, "positions_from_the_learned_potential_A": [[-4.79, 4.65, 6.73], [-4.94, 2.86, 7.51], [-0.46, 1.28, 6.9], [-1.65, 6.51, 7.51], [-0.07, 9.67, 7.93], [-3.26, 2.41, 8.11], [-4.32, 7.49, 8.06], [-0.05, 5.73, 8.35], [-0.67, 3.85, 8.88], [-2.01, 9.0, 8.92], [-2.65, 7.09, 9.1], [-3.63, 5.38, 9.4], [-4.31, 0.02, 9.83], [-2.61, 3.29, 10.03], [-0.99, 6.44, 10.01], [-1.65, 1.06, 10.39], [-2.64, 9.73, 10.68], [-3.34, 7.88, 10.83], [-4.55, 2.53, 11.22], [-5.26, 0.68, 11.45], [-0.97, 9.32, 11.7], [-1.65, 4.02, 12.02], [-0.02, 7.16, 12.1], [-3.59, 0.02, 12.32], [-4.29, 5.05, 12.59], [-0.0, 3.34, 12.9], [-0.69, 1.48, 13.12], [-1.93, 6.52, 13.4], [-2.63, 4.67, 13.62], [-3.59, 2.95, 13.93], [-4.29, 7.99, 14.2], [-2.63, 0.81, 14.35], [-0.97, 4.01, 14.51], [-1.66, 9.04, 14.78], [-2.63, 7.33, 15.08], [-3.32, 5.47, 15.31], [-4.56, 0.13, 15.58], [-5.25, 8.66, 15.81], [-0.97, 6.94, 16.12], [-1.66, 1.6, 16.39], [-0.0, 4.8, 16.54], [-3.59, 7.99, 16.69], [-4.29, 2.66, 16.97], [-0.0, 0.94, 17.27], [-0.69, 9.46, 17.5], [-1.93, 4.12, 17.77], [-2.63, 2.27, 18.0], [-3.59, 0.55, 18.3], [-4.29, 5.59, 18.58], [-2.63, 8.79, 18.73], [-0.97, 1.61, 18.88], [-1.66, 6.64, 19.15], [-2.63, 4.93, 19.46], [-3.32, 3.07, 19.69], [-4.56, 8.11, 19.96], [-5.25, 6.26, 20.19], [-0.97, 4.54, 20.49], [-1.69, 9.61, 20.75], [-0.0, 2.44, 20.92], [-3.6, 5.59, 21.07], [-4.33, 0.3, 21.38], [-0.02, 8.92, 21.61], [-0.7, 7.08, 21.87], [-1.95, 1.78, 22.2], [-2.64, 10.29, 22.35], [-3.64, 8.58, 22.7], [-4.28, 3.23, 23.07], [-2.64, 6.4, 23.1], [-0.98, 9.62, 23.2], [-1.66, 4.28, 23.76], [-2.62, 2.55, 23.93], [-3.25, 0.66, 24.1], [-4.56, 5.77, 24.39], [-5.25, 3.91, 24.69], [-0.97, 2.08, 24.93], [-1.87, 7.37, 24.96], [-5.26, 0.1, 24.93], [-3.63, 3.08, 25.58], [-4.66, 8.77, 26.17], [-0.28, 6.95, 25.84], [-0.55, 4.21, 26.61], [-10.04, 4.65, 6.73], [-10.2, 2.86, 7.51], [-5.71, 1.28, 6.9], [-6.9, 6.51, 7.51], [-5.32, 9.67, 7.93], [-8.51, 2.41, 8.11], [-9.57, 7.49, 8.06], [-5.31, 5.73, 8.35], [-5.93, 3.85, 8.88], [-7.26, 9.0, 8.92], [-7.91, 7.09, 9.1], [-8.89, 5.38, 9.4], [-9.57, 0.02, 9.83], [-7.87, 3.29, 10.03], [-6.24, 6.44, 10.01], [-6.9, 1.06, 10.39], [-7.89, 9.73, 10.68], [-8.6, 7.88, 10.83], [-9.81, 2.53, 11.22], [-0.01, 0.68, 11.45], [-6.22, 9.32, 11.7], [-6.9, 4.02, 12.02], [-5.27, 7.16, 12.1], [-8.85, 0.02, 12.32], [-9.54, 5.05, 12.59], [-5.25, 3.34, 12.9], [-5.95, 1.48, 13.12], [-7.19, 6.52, 13.4], [-7.88, 4.67, 13.62], [-8.85, 2.95, 13.93], [-9.54, 7.99, 14.2], [-7.88, 0.81, 14.35], [-6.22, 4.01, 14.51], [-6.91, 9.04, 14.78], [-7.88, 7.33, 15.08], [-8.57, 5.47, 15.31], [-9.81, 0.13, 15.58], [-10.51, 8.66, 15.81], [-6.22, 6.94, 16.12], [-6.91, 1.6, 16.39], [-5.25, 4.8, 16.54], [-8.85, 7.99, 16.69], [-9.54, 2.66, 16.97], [-5.25, 0.94, 17.27], [-5.95, 9.46, 17.5], [-7.19, 4.12, 17.77], [-7.88, 2.27, 18.0], [-8.85, 0.55, 18.3], [-9.54, 5.59, 18.58], [-7.88, 8.79, 18.73], [-6.22, 1.61, 18.88], [-6.91, 6.64, 19.15], [-7.88, 4.93, 19.46], [-8.57, 3.07, 19.69], [-9.81, 8.11, 19.96], [-10.51, 6.26, 20.19], [-6.22, 4.54, 20.49], [-6.93, 9.61, 20.74], [-5.25, 2.45, 20.91], [-8.84, 5.61, 21.08], [-9.57, 0.29, 21.35], [-5.27, 8.92, 21.61], [-5.96, 7.07, 21.87], [-7.19, 1.76, 22.17], [-7.9, 10.27, 22.33], [-8.88, 8.57, 22.69], [-9.57, 3.23, 23.07], [-7.87, 6.45, 23.28], [-6.28, 9.53, 23.21], [-6.91, 4.28, 23.61], [-7.87, 2.57, 23.88], [-8.49, 0.66, 24.08], [-9.82, 5.72, 24.55], [-10.49, 3.85, 24.77], [-6.22, 2.14, 24.9], [-7.0, 7.16, 25.38], [-10.46, 0.05, 25.0], [-8.83, 3.05, 25.55], [-9.72, 8.55, 25.84], [-5.21, 6.87, 25.95], [-5.98, 4.52, 26.37], [-3.75, 9.96, 38.07], [-1.73, 10.35, 36.07], [-3.74, 9.96, 34.03], [-1.74, 10.38, 32.02], [-3.77, 9.97, 29.95], [-1.78, 0.05, 27.99], [-4.55, 3.57, 38.07], [-2.53, 3.97, 36.07], [-4.55, 3.57, 34.03], [-2.54, 3.95, 32.04], [-4.54, 3.52, 29.97], [-2.52, 3.88, 27.78], [-6.17, 1.18, 38.07], [-4.15, 1.57, 36.07], [-6.17, 1.18, 34.03], [-4.16, 1.57, 32.01], [-6.18, 1.18, 29.92], [-4.17, 1.61, 27.88], [-5.36, 7.56, 38.07], [-3.34, 7.96, 36.07], [-5.36, 7.56, 34.03], [-3.36, 7.97, 32.01], [-5.39, 7.57, 29.94], [-3.18, 7.99, 27.89], [-6.98, 5.17, 38.07], [-4.96, 5.57, 36.07], [-6.97, 5.17, 34.03], [-4.99, 5.56, 31.98], [-7.02, 5.18, 29.87], [-4.78, 5.5, 28.15], [-8.6, 2.77, 38.07], [-6.57, 3.17, 36.07], [-8.59, 2.77, 34.03], [-6.57, 3.17, 31.97], [-8.58, 2.79, 29.93], [-6.65, 3.07, 27.87], [-10.21, 0.38, 38.07], [-8.19, 0.78, 36.07], [-10.21, 0.38, 34.03], [-8.17, 0.78, 31.99], [-10.22, 0.45, 29.99], [-8.19, 0.76, 27.93], [-7.79, 9.16, 38.07], [-5.77, 9.56, 36.07], [-7.78, 9.16, 34.03], [-5.78, 9.56, 31.98], [-7.78, 9.13, 29.92], [-5.81, 9.61, 27.95], [-9.4, 6.76, 38.07], [-7.38, 7.16, 36.07], [-9.4, 6.76, 34.03], [-7.37, 7.17, 32.01], [-9.33, 6.76, 29.95], [-7.64, 7.27, 27.66], [-0.51, 4.37, 38.07], [-9.0, 4.77, 36.07], [-0.51, 4.37, 34.03], [-8.97, 4.77, 32.01], [-0.49, 4.29, 30.05], [-9.01, 4.74, 27.86], [-2.13, 1.98, 38.07], [-0.11, 2.37, 36.07], [-2.13, 1.97, 34.03], [-0.09, 2.36, 32.03], [-2.15, 2.01, 29.96], [-0.08, 2.29, 27.89], [-1.32, 8.36, 38.07], [-9.81, 8.76, 36.07], [-1.32, 8.36, 34.03], [-9.79, 8.78, 31.98], [-1.35, 8.41, 30.03], [-9.9, 8.93, 28.05], [-2.94, 5.97, 38.07], [-0.92, 6.36, 36.07], [-2.93, 5.97, 34.03], [-0.88, 6.37, 31.99], [-2.93, 5.93, 30.07], [-0.97, 6.29, 28.25]], "relaxed_positions_A": [[-4.79, 4.65, 6.73], [-4.94, 2.86, 7.51], [-0.46, 1.28, 6.9], [-1.65, 6.51, 7.51], [-0.07, 9.67, 7.93], [-3.26, 2.41, 8.11], [-4.32, 7.49, 8.06], [-0.05, 5.73, 8.35], [-0.67, 3.85, 8.88], [-2.01, 9.0, 8.92], [-2.65, 7.09, 9.1], [-3.63, 5.38, 9.4], [-4.31, 0.02, 9.83], [-2.61, 3.29, 10.03], [-0.99, 6.44, 10.01], [-1.65, 1.06, 10.39], [-2.64, 9.73, 10.68], [-3.34, 7.88, 10.83], [-4.55, 2.53, 11.22], [-5.26, 0.68, 11.45], [-0.97, 9.32, 11.7], [-1.65, 4.02, 12.02], [-0.02, 7.16, 12.1], [-3.59, 0.02, 12.32], [-4.29, 5.05, 12.59], [0.0, 3.34, 12.9], [-0.69, 1.48, 13.12], [-1.93, 6.52, 13.4], [-2.63, 4.67, 13.62], [-3.59, 2.95, 13.93], [-4.29, 7.99, 14.2], [-2.63, 0.81, 14.35], [-0.97, 4.01, 14.51], [-1.66, 9.04, 14.78], [-2.63, 7.33, 15.08], [-3.32, 5.47, 15.31], [-4.56, 0.13, 15.58], [-5.25, 8.66, 15.81], [-0.97, 6.94, 16.12], [-1.66, 1.6, 16.39], [0.0, 4.8, 16.54], [-3.59, 7.99, 16.69], [-4.29, 2.66, 16.97], [0.0, 0.94, 17.27], [-0.69, 9.46, 17.5], [-1.93, 4.12, 17.77], [-2.63, 2.27, 18.0], [-3.59, 0.55, 18.3], [-4.29, 5.59, 18.58], [-2.63, 8.79, 18.73], [-0.97, 1.61, 18.88], [-1.66, 6.64, 19.15], [-2.63, 4.93, 19.46], [-3.32, 3.07, 19.69], [-4.56, 8.11, 19.96], [-5.25, 6.26, 20.19], [-0.97, 4.54, 20.49], [-1.68, 9.59, 20.73], [0.0, 2.44, 20.95], [-3.6, 5.59, 21.06], [-4.33, 0.28, 21.35], [-0.02, 8.92, 21.61], [-0.71, 7.07, 21.86], [-1.97, 1.77, 22.16], [-2.64, 10.28, 22.34], [-3.63, 8.57, 22.68], [-4.27, 3.24, 23.03], [-2.65, 6.37, 23.12], [-0.98, 9.62, 23.19], [-1.65, 4.25, 23.72], [-2.62, 2.54, 23.9], [-3.27, 0.65, 24.07], [-4.57, 5.76, 24.38], [-5.25, 3.88, 24.66], [-0.97, 2.04, 24.87], [-1.87, 7.33, 24.94], [-5.24, 0.06, 24.97], [-3.63, 3.06, 25.54], [-4.66, 8.69, 26.16], [-0.3, 6.89, 25.85], [-0.54, 4.19, 26.57], [-10.04, 4.65, 6.73], [-10.2, 2.86, 7.51], [-5.71, 1.28, 6.9], [-6.9, 6.51, 7.51], [-5.32, 9.67, 7.93], [-8.51, 2.41, 8.11], [-9.57, 7.49, 8.06], [-5.31, 5.73, 8.35], [-5.93, 3.85, 8.88], [-7.26, 9.0, 8.92], [-7.91, 7.09, 9.1], [-8.89, 5.38, 9.4], [-9.57, 0.02, 9.83], [-7.87, 3.29, 10.03], [-6.24, 6.44, 10.01], [-6.9, 1.06, 10.39], [-7.89, 9.73, 10.68], [-8.6, 7.88, 10.83], [-9.81, 2.53, 11.22], [-0.01, 0.68, 11.45], [-6.22, 9.32, 11.7], [-6.9, 4.02, 12.02], [-5.27, 7.16, 12.1], [-8.85, 0.02, 12.32], [-9.54, 5.05, 12.59], [-5.25, 3.34, 12.9], [-5.95, 1.48, 13.12], [-7.19, 6.52, 13.4], [-7.88, 4.67, 13.62], [-8.85, 2.95, 13.93], [-9.54, 7.99, 14.2], [-7.88, 0.81, 14.35], [-6.22, 4.01, 14.51], [-6.91, 9.04, 14.78], [-7.88, 7.33, 15.08], [-8.57, 5.47, 15.31], [-9.81, 0.13, 15.58], [-10.51, 8.66, 15.81], [-6.22, 6.94, 16.12], [-6.91, 1.6, 16.39], [-5.25, 4.8, 16.54], [-8.85, 7.99, 16.69], [-9.54, 2.66, 16.97], [-5.25, 0.94, 17.27], [-5.95, 9.46, 17.5], [-7.19, 4.12, 17.77], [-7.88, 2.27, 18.0], [-8.85, 0.55, 18.3], [-9.54, 5.59, 18.58], [-7.88, 8.79, 18.73], [-6.22, 1.61, 18.88], [-6.91, 6.64, 19.15], [-7.88, 4.93, 19.46], [-8.57, 3.07, 19.69], [-9.81, 8.11, 19.96], [-10.51, 6.26, 20.19], [-6.22, 4.54, 20.49], [-6.92, 9.59, 20.73], [-5.25, 2.44, 20.94], [-8.85, 5.6, 21.07], [-9.57, 0.28, 21.32], [-5.27, 8.91, 21.61], [-5.96, 7.07, 21.87], [-7.21, 1.74, 22.14], [-7.9, 10.26, 22.32], [-8.88, 8.56, 22.67], [-9.57, 3.22, 23.05], [-7.87, 6.44, 23.31], [-6.27, 9.54, 23.2], [-6.91, 4.26, 23.58], [-7.87, 2.55, 23.85], [-8.5, 0.65, 24.05], [-9.84, 5.7, 24.54], [-10.49, 3.82, 24.75], [-6.21, 2.11, 24.84], [-7.02, 7.14, 25.38], [-10.44, 0.02, 25.02], [-8.83, 3.01, 25.52], [-9.74, 8.49, 25.81], [-5.26, 6.8, 25.97], [-5.99, 4.52, 26.31], [-3.72, 9.98, 38.06], [-1.7, 10.38, 36.06], [-3.72, 9.98, 34.02], [-1.71, 10.41, 32.02], [-3.75, 9.99, 29.98], [-1.74, 0.07, 28.06], [-4.53, 3.6, 38.06], [-2.51, 3.99, 36.06], [-4.53, 3.59, 34.02], [-2.51, 3.97, 32.05], [-4.5, 3.54, 30.02], [-2.49, 3.93, 27.82], [-6.15, 1.2, 38.06], [-4.13, 1.6, 36.06], [-6.14, 1.2, 34.02], [-4.13, 1.58, 32.02], [-6.15, 1.2, 29.95], [-4.13, 1.62, 27.95], [-5.34, 7.59, 38.06], [-3.32, 7.98, 36.06], [-5.34, 7.58, 34.02], [-3.34, 8.0, 32.02], [-5.37, 7.59, 29.99], [-3.18, 8.03, 27.94], [-6.96, 5.19, 38.06], [-4.94, 5.59, 36.06], [-6.95, 5.19, 34.02], [-4.97, 5.57, 31.99], [-6.99, 5.2, 29.92], [-4.77, 5.52, 28.23], [-8.57, 2.8, 38.06], [-6.55, 3.19, 36.06], [-8.57, 2.8, 34.02], [-6.55, 3.18, 31.99], [-8.55, 2.81, 29.96], [-6.6, 3.13, 27.92], [-10.19, 0.4, 38.06], [-8.17, 0.8, 36.06], [-10.19, 0.4, 34.02], [-8.15, 0.8, 32.01], [-10.18, 0.46, 30.0], [-8.15, 0.8, 27.98], [-7.77, 9.18, 38.06], [-5.74, 9.58, 36.06], [-7.76, 9.18, 34.02], [-5.76, 9.59, 31.99], [-7.76, 9.16, 29.96], [-5.77, 9.59, 28.0], [-9.38, 6.79, 38.06], [-7.36, 7.18, 36.06], [-9.38, 6.79, 34.02], [-7.35, 7.19, 32.02], [-9.31, 6.79, 30.0], [-7.58, 7.25, 27.76], [-0.49, 4.39, 38.06], [-8.98, 4.79, 36.06], [-0.49, 4.39, 34.02], [-8.95, 4.78, 32.02], [-0.47, 4.31, 30.06], [-9.02, 4.75, 27.91], [-2.11, 2.0, 38.06], [-0.09, 2.4, 36.06], [-2.1, 2.0, 34.02], [-0.06, 2.38, 32.03], [-2.11, 2.04, 29.98], [-0.05, 2.29, 27.91], [-1.3, 8.38, 38.06], [-9.79, 8.78, 36.06], [-1.3, 8.38, 34.02], [-9.77, 8.81, 31.99], [-1.32, 8.44, 30.07], [-9.84, 8.94, 28.04], [-2.92, 5.99, 38.06], [-0.9, 6.39, 36.06], [-2.91, 5.99, 34.02], [-0.86, 6.4, 32.01], [-2.9, 5.96, 30.12], [-0.93, 6.36, 28.33]], "largest_force_eV_per_A": 0.049}, "notes_on_the_results": {"warnings": ["CaSb₂O₆'s bare levels, and so the dipole, are those of its partly filled plane, and may be far from a real surface's. So may the line-up, where the crystals hardly bond.", "The crystals have begun to react or mix, and the values include that. These atoms have lost at least half of their shortest bonds to their own crystal, and are bonded to the other: 1 O of CaSb₂O₆ (from Sb to Ag)."]}, "run_times": ["structure search with the learned potential PET-MAD and D3 (240 atoms): 803 s on 16 vCPUs (AMD EPYC).", "r²SCAN+rVV10 potentials and edges of a bulk crystal in our DFT code (9 atoms): 4 s on 16 vCPUs (AMD EPYC).", "HSE06 band edges of a bulk crystal in our DFT code (9 atoms): 10 s on 16 vCPUs (AMD EPYC).", "r²SCAN+rVV10 relaxation of a slab in our DFT code, 3 runs (78 to 240 atoms): 27 to 1,801 s each on 16 vCPUs (AMD EPYC).", "r²SCAN+rVV10 single point of a slab in our DFT code (240 atoms): 753 s on 60 vCPUs (Intel Xeon).", "r²SCAN+rVV10 single point of a slab in our DFT code, 2 runs (78 to 162 atoms): 73 to 232 s each on 16 vCPUs (AMD EPYC)."]}